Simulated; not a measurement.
{"subject": "Diffusion of Ti along the coincidence interface of Cu(111) with Si-terminated 3C-SiC(111)", "series": ["Solutes and the host's own atoms diffusing along the coincidence interface of Cu(111) with Si-terminated 3C-SiC(111), in which the moving element changes", "Diffusion of Ti along interfaces of Cu (fcc), in which the liner or cap changes"], "method": "Plane-wave PAW r²SCAN, at a cutoff of 450 eV, with no spin–orbit coupling, zero-point energy, tunnelling or entropy. The periodic cell has 163 sites and one defect, 9.1 Å from its images. Its size is fixed, as are the atoms at its second interface, 14.4 Å away through the Cu and 10.3 Å on the other side. The perfect crystal's cell has 108 sites, and meshes that are about as dense. A learned potential proposed the defect's forms and the hops between them, some of several atoms at once, from 4.5 Å into the Cu, where heights are negative, to 1.0 Å beyond the interface. The guest wasn't tried on the sites of the SiC or inside that, where it may lie lower. An optimiser of ours then relaxed on r²SCAN's forces the forms that might be lowest, and the forms and saddles of the lowest routes, aiming at 0.03 eV/Å, on 6 k-points and with a Gaussian smearing of 0.25 eV. It passed by those of the host's hops that the potential, corrected by the case's DFT results, put about 0.3 eV or more under their route's top. Hops in which atoms pass from site to site in a ring round the cell were left out. Each relaxed hop was traced from end to end, in steps that move no atom by more than about 1 Å, so a short one may have no points but its ends and its top. No frequencies were calculated. Each energy is a single point on 34 k-points, with a search for lower electronic states, extrapolated from a smearing of 0.15 eV. There the program solves a few k-points and interpolates to the rest, and the search's trials take a coarser mesh. The other methods are such single points on r²SCAN's deciding structures, on 34 k-points, scaled to their own volume of Cu: PBEsol (390 eV, lengths × 0.9964) and RPBE (390 eV, lengths × 1.0269). Lengths, charges and moments are r²SCAN's. A route is a chain of hops that carries Ti on without end, at least partly along the named direction, and its migration barrier is its highest point over that defect's lowest form. A guest and its vacancy or extra atom travel together, within about half the cell's width, so routes on which they part are left out. Each activation energy counts from the lowest state in its own cell, so where the interface binds the mover it can have a higher one than the crystal and still carry more. An activation energy adds the cost of forming that defect from the lowest state of Ti in the same cell, with the host's atoms taken from or given to the perfect crystal.", "known_errors": "In random cases without a gap, a second search, twice as hard and on another potential, changed the easiest direction's value by 0.03 eV on average (2% of the mean value), and by over 0.1 eV in 4 of 32, and the other direction's by 0.02 eV on average (1% of the mean value), and by over 0.1 eV in 3 of 32. In tests, mostly of metals' grain boundaries, a new search in a cell of about twice the area changed the easiest direction's value by 0.15 eV on average (8% of the mean value), and by over 0.1 eV in 7 of 12, and the other direction's by 0.13 eV on average (6% of the mean value), and by over 0.1 eV in 3 of 11. One ordered boundary or interface at 0 K isn't a real one, which is more disordered and has many routes.", "lab_check": "This sort missed its lab check, of activation energies along wires' interfaces. Differences between liners or caps were off by 0.39 eV, or 128% of their measured size. Real liners and caps are often amorphous, and ours are crystals.", "clean_interface": {"method": "r²SCAN", "surface_cells_of_wire_and_partner": [13, 9], "angle_between_their_shortest_lattice_vectors_deg": 13.9, "wire_strain_percent": 0, "partner_principal_strains_percent": [-1.4, -1.4], "wire_thickness_A": 14.4, "partner_thickness_A": 10.3, "wire_atoms_in_a_full_layer": 13, "wire_atoms_added_at_the_interface": 0, "wires_outer_layers": [{"atoms": 13, "spacing_from_the_partners_first_layer_A": 2.2}], "pairs_across_the_interface": {"Cu-C": {"shortest_A": 2.81}, "Cu-Si": {"shortest_A": 2.33, "within_2.92_A": {"pairs_per_nm2": 26.4, "mean_A": 2.55}}}, "work_of_separation_J_m2": 3.3, "work_of_parting_one_layer_within_the_wire_J_m2": 2.95, "found_by": "learned potentials' searches over translations and the number of the wire's atoms, with the lowest forms relaxed in r²SCAN. The orientation and termination were chosen, and the interface was kept sharp."}, "in_the_perfect_crystal": [{"defect": "Ti on a site", "searched": {"PET-MAD": {"starts": 5, "forms": 1}, "r²SCAN": {"forms": 1}}, "forms": [{"form": "A", "Ti": {"neighbours_A": {"Cu": [2.57, 2.57, 2.57, 2.57, 2.57, 2.57, 2.57, 2.57, 2.57, 2.57, 2.57, 2.58]}, "next_atom_beyond_those_A": 3.57, "Voronoi_volume_A3": 12.0, "from_the_nearest_Cu_site_A": 0.0, "Bader_charge_e": 1.39, "moment_muB": 0.0}, "over_the_lowest_form_eV": {"r²SCAN": 0.0}}], "lowest_form_over_the_lowest_state_of_Ti_here_eV": {"r²SCAN": 0.0, "PBEsol": 0.0, "RPBE": 0.0}}, {"defect": "Ti in place of Cu, with one Cu vacancy", "searched": {"PET-MAD": {"starts": 20, "forms": 7, "paths": 17}, "r²SCAN": {"forms": 7, "paths": 2, "further_tops_looked_at": 5}}, "forms": [{"form": "A", "Ti": {"neighbours_A": {"Cu": [2.57, 2.57, 2.57, 2.57, 2.57, 2.57, 2.57, 2.57, 2.58, 2.58, 2.58, 2.58]}, "next_atom_beyond_those_A": 3.56, "Voronoi_volume_A3": 12.1, "from_the_nearest_Cu_site_A": 0.0, "Bader_charge_e": 1.39, "moment_muB": 0.0}, "emptiest_Cu_site_before_it_was_emptied": {"neighbours_A": {"Cu": [2.53, 2.53, 2.53, 2.53, 2.53, 2.53, 2.53, 2.53, 2.53, 2.53, 2.53, 2.53]}, "next_atom_beyond_those_A": 3.58, "Voronoi_volume_A3": 11.4}, "nearest_atom_to_that_site_now_A": 2.48, "Ti_to_that_A": 6.69, "over_the_lowest_form_eV": {"r²SCAN": 0.0}}, {"form": "B", "Ti": {"neighbours_A": {"Cu": [2.52, 2.53, 2.53, 2.53, 2.56, 2.56, 2.63, 2.63, 2.63, 2.63, 2.67]}, "next_atom_beyond_those_A": 3.39, "Voronoi_volume_A3": 13.3, "from_the_nearest_Cu_site_A": 0.17, "Bader_charge_e": 1.39, "moment_muB": 0.0}, "emptiest_Cu_site_before_it_was_emptied": {"neighbours_A": {"Cu": [2.53, 2.53, 2.53, 2.53, 2.53, 2.53, 2.53, 2.53, 2.53, 2.53, 2.53, 2.53]}, "next_atom_beyond_those_A": 3.58, "Voronoi_volume_A3": 11.4}, "nearest_atom_to_that_site_now_A": 2.36, "Ti_to_that_A": 2.36, "over_the_lowest_form_eV": {"r²SCAN": 0.01}}, {"form": "C", "Ti": {"neighbours_A": {"Cu": [2.57, 2.57, 2.57, 2.57, 2.57, 2.57, 2.57, 2.57, 2.57, 2.57, 2.58, 2.58]}, "next_atom_beyond_those_A": 3.56, "Voronoi_volume_A3": 12.0, "from_the_nearest_Cu_site_A": 0.0, "Bader_charge_e": 1.38, "moment_muB": 0.0}, "emptiest_Cu_site_before_it_was_emptied": {"neighbours_A": {"Cu": [2.53, 2.53, 2.53, 2.53, 2.53, 2.53, 2.53, 2.53, 2.53, 2.53, 2.53, 2.53]}, "next_atom_beyond_those_A": 3.58, "Voronoi_volume_A3": 11.4}, "nearest_atom_to_that_site_now_A": 2.49, "Ti_to_that_A": 5.65, "over_the_lowest_form_eV": {"r²SCAN": 0.05}}, {"form": "D", "Ti": {"neighbours_A": {"Cu": [2.56, 2.56, 2.57, 2.57, 2.57, 2.57, 2.57, 2.57, 2.57, 2.57, 2.57, 2.57]}, "next_atom_beyond_those_A": 3.56, "Voronoi_volume_A3": 12.0, "from_the_nearest_Cu_site_A": 0.01, "Bader_charge_e": 1.38, "moment_muB": 0.0}, "emptiest_Cu_site_before_it_was_emptied": {"neighbours_A": {"Cu": [2.53, 2.53, 2.53, 2.53, 2.53, 2.53, 2.53, 2.53, 2.53, 2.53, 2.53, 2.53]}, "next_atom_beyond_those_A": 3.58, "Voronoi_volume_A3": 11.4}, "nearest_atom_to_that_site_now_A": 2.49, "Ti_to_that_A": 3.58, "over_the_lowest_form_eV": {"r²SCAN": 0.07}}], "lowest_form_over_the_lowest_state_of_Ti_here_eV": {"r²SCAN": 1.14, "PBEsol": 1.23, "RPBE": 0.98}, "main_hops": [{"hop": 1, "between_forms": ["B", "B"], "atoms_that_move_A": [["Ti", 2.19]], "Ti_at_the_top": {"neighbours_A": {"Cu": [2.41, 2.41, 2.41, 2.41, 2.75, 2.75, 2.75, 2.76]}, "next_atom_beyond_those_A": 3.28, "Voronoi_volume_A3": 14.9, "Bader_charge_e": 1.4, "moment_muB": 0.33}, "top_over_its_two_ends_eV": {"r²SCAN": [0.57, 0.57]}, "top_over_the_lowest_form_eV": {"r²SCAN": 0.57}}, {"hop": 2, "between_forms": ["D", "B"], "atoms_that_move_A": [["Cu", 2.42]], "Cu_at_the_top": {"neighbours_A": {"Cu": [2.33, 2.33, 2.35, 2.35, 2.67, 2.74, 2.76], "Ti": [2.69]}, "next_atom_beyond_those_A": 3.25, "Voronoi_volume_A3": 14.4, "Bader_charge_e": -0.02, "moment_muB": 0.0}, "top_over_its_two_ends_eV": {"r²SCAN": [0.67, 0.73]}, "top_over_the_lowest_form_eV": {"r²SCAN": 0.74}}], "lowest_route_in_any_direction": {"hops_in_a_repeat": 5, "repeat_A": 2.53, "highest_hop": 2, "migration_barrier_eV": {"r²SCAN": 0.74, "PBEsol": 0.74, "RPBE": 0.63}}}, {"defect": "Ti as an interstitial, or on a site beside an interstitial Cu atom", "not_calculated": "The learned potential put this defect's forms, and any routes that it found, over 1 eV above another's."}], "at_the_interface": [{"defect": "Ti on a site", "searched": {"PET-MAD": {"starts": 26, "forms": 10}, "r²SCAN": {"forms": 1}}, "forms": [{"form": "A", "Ti": {"height_A": -0.87, "neighbours_A": {"C": [2.51], "Cu": [2.53, 2.53, 2.57, 2.6, 2.6, 2.66, 2.69, 2.7, 2.75], "Si": [2.64, 2.66, 2.76]}, "next_atom_beyond_those_A": 3.67, "Voronoi_volume_A3": 12.7, "from_the_nearest_Cu_site_A": 0.33, "Bader_charge_e": 1.39, "moment_muB": -0.0}, "over_the_lowest_form_eV": {"r²SCAN": 0.0}}], "lowest_form_over_the_lowest_state_of_Ti_here_eV": {"r²SCAN": 0.0, "PBEsol": 0.0, "RPBE": 0.0}}, {"defect": "Ti in place of Cu, with one Cu vacancy", "searched": {"PET-MAD": {"starts": 240, "forms": 207, "paths": 374}, "r²SCAN": {"forms": 28, "paths": 21, "further_tops_looked_at": 12}}, "forms": [{"form": "A", "Ti": {"height_A": -0.88, "neighbours_A": {"Cu": [2.49, 2.5, 2.65, 2.66, 2.67, 2.72, 2.76, 2.79], "C": [2.51], "Si": [2.64, 2.68, 2.75]}, "next_atom_beyond_those_A": 3.49, "Voronoi_volume_A3": 14.4, "from_the_nearest_Cu_site_A": 0.35, "Bader_charge_e": 1.4, "moment_muB": -0.0}, "emptiest_Cu_site_before_it_was_emptied": {"height_A": -1.07, "neighbours_A": {"Cu": [2.47, 2.51, 2.51, 2.54, 2.55, 2.56, 2.57, 2.57, 2.58], "Si": [2.6, 2.74]}, "next_atom_beyond_those_A": 3.11, "Voronoi_volume_A3": 12.4}, "nearest_atom_to_that_site_now_A": 2.29, "Ti_to_that_A": 2.29, "over_the_lowest_form_eV": {"r²SCAN": 0.0}}, {"form": "B", "Ti": {"height_A": -0.86, "neighbours_A": {"C": [2.51], "Cu": [2.52, 2.54, 2.62, 2.63, 2.65, 2.68, 2.69, 2.71, 2.74], "Si": [2.63, 2.66, 2.78]}, "next_atom_beyond_those_A": 3.67, "Voronoi_volume_A3": 12.9, "from_the_nearest_Cu_site_A": 0.3, "Bader_charge_e": 1.39, "moment_muB": -0.0}, "emptiest_Cu_site_before_it_was_emptied": {"height_A": -1.07, "neighbours_A": {"Cu": [2.47, 2.51, 2.51, 2.54, 2.55, 2.56, 2.57, 2.57, 2.58], "Si": [2.6, 2.74]}, "next_atom_beyond_those_A": 3.11, "Voronoi_volume_A3": 12.4}, "nearest_atom_to_that_site_now_A": 2.21, "Ti_to_that_A": 4.65, "over_the_lowest_form_eV": {"r²SCAN": 0.01}}, {"form": "C", "Ti": {"height_A": -0.87, "neighbours_A": {"Cu": [2.5, 2.57, 2.61, 2.63, 2.65, 2.71, 2.72, 2.73], "C": [2.51], "Si": [2.63, 2.67, 2.78]}, "next_atom_beyond_those_A": 3.65, "Voronoi_volume_A3": 14.1, "from_the_nearest_Cu_site_A": 0.31, "Bader_charge_e": 1.4, "moment_muB": 0.0}, "emptiest_Cu_site_before_it_was_emptied": {"height_A": -1.0, "neighbours_A": {"Cu": [2.47, 2.52, 2.52, 2.54, 2.56, 2.58, 2.6, 2.62, 2.62], "Si": [2.57, 2.69, 3.07], "C": [2.81]}, "next_atom_beyond_those_A": 3.63, "Voronoi_volume_A3": 12.4}, "nearest_atom_to_that_site_now_A": 2.33, "Ti_to_that_A": 2.51, "over_the_lowest_form_eV": {"r²SCAN": 0.06}}, {"form": "D", "Ti": {"height_A": -0.91, "neighbours_A": {"Cu": [2.48, 2.5, 2.59, 2.61, 2.61, 2.62, 2.68, 2.71], "Si": [2.57, 2.76, 2.86], "C": [2.57]}, "next_atom_beyond_those_A": 3.58, "Voronoi_volume_A3": 13.5, "from_the_nearest_Cu_site_A": 0.62, "Bader_charge_e": 1.37, "moment_muB": -0.0}, "emptiest_Cu_site_before_it_was_emptied": {"height_A": -3.16, "neighbours_A": {"Cu": [2.51, 2.52, 2.52, 2.52, 2.52, 2.52, 2.53, 2.55, 2.55, 2.56, 2.6, 2.62]}, "next_atom_beyond_those_A": 3.48, "Voronoi_volume_A3": 11.6}, "nearest_atom_to_that_site_now_A": 2.14, "Ti_to_that_A": 2.87, "over_the_lowest_form_eV": {"r²SCAN": 0.65}}, {"form": "E", "Ti": {"height_A": -2.8, "neighbours_A": {"Cu": [2.53, 2.54, 2.54, 2.57, 2.59, 2.61, 2.63, 2.63, 2.78, 2.81, 2.81]}, "next_atom_beyond_those_A": 3.23, "Voronoi_volume_A3": 14.1, "from_the_nearest_Cu_site_A": 0.37, "Bader_charge_e": 1.41, "moment_muB": -0.0}, "emptiest_Cu_site_before_it_was_emptied": {"height_A": -1.0, "neighbours_A": {"Cu": [2.47, 2.52, 2.52, 2.54, 2.56, 2.58, 2.6, 2.62, 2.62], "Si": [2.57, 2.69, 3.07], "C": [2.81]}, "next_atom_beyond_those_A": 3.63, "Voronoi_volume_A3": 12.4}, "nearest_atom_to_that_site_now_A": 2.23, "Ti_to_that_A": 2.34, "over_the_lowest_form_eV": {"r²SCAN": 0.8}}, {"form": "F", "Ti": {"height_A": -2.82, "neighbours_A": {"Cu": [2.52, 2.55, 2.55, 2.57, 2.57, 2.6, 2.63, 2.64, 2.75, 2.78, 2.81]}, "next_atom_beyond_those_A": 3.15, "Voronoi_volume_A3": 13.9, "from_the_nearest_Cu_site_A": 0.41, "Bader_charge_e": 1.4, "moment_muB": -0.0}, "emptiest_Cu_site_before_it_was_emptied": {"height_A": -1.14, "neighbours_A": {"Si": [2.38], "Cu": [2.47, 2.5, 2.52, 2.52, 2.53, 2.54, 2.54, 2.57, 2.58]}, "next_atom_beyond_those_A": 3.06, "Voronoi_volume_A3": 12.3}, "nearest_atom_to_that_site_now_A": 2.15, "Ti_to_that_A": 2.15, "over_the_lowest_form_eV": {"r²SCAN": 0.84}}, {"form": "G", "Ti": {"height_A": -3.05, "neighbours_A": {"Cu": [2.55, 2.56, 2.56, 2.56, 2.56, 2.56, 2.6, 2.6, 2.63, 2.63, 2.64, 2.65]}, "next_atom_beyond_those_A": 3.42, "Voronoi_volume_A3": 12.3, "from_the_nearest_Cu_site_A": 0.16, "Bader_charge_e": 1.38, "moment_muB": 0.0}, "emptiest_Cu_site_before_it_was_emptied": {"height_A": -1.07, "neighbours_A": {"Cu": [2.47, 2.51, 2.51, 2.54, 2.55, 2.56, 2.57, 2.57, 2.58], "Si": [2.6, 2.74]}, "next_atom_beyond_those_A": 3.11, "Voronoi_volume_A3": 12.4}, "nearest_atom_to_that_site_now_A": 2.34, "Ti_to_that_A": 3.63, "over_the_lowest_form_eV": {"r²SCAN": 0.88}}], "lowest_form_over_the_lowest_state_of_Ti_here_eV": {"r²SCAN": 0.89, "PBEsol": 1.02, "RPBE": 0.82}, "main_hops": [{"hop": 1, "between_forms": ["F", "D"], "atoms_that_move_A": [["Ti", 2.47]], "Ti_at_the_top": {"height_A": -1.98, "neighbours_A": {"Cu": [2.43, 2.44, 2.47, 2.5, 2.64, 2.65, 2.81, 2.83]}, "next_atom_beyond_those_A": 3.08, "Voronoi_volume_A3": 15.3, "Bader_charge_e": 1.4, "moment_muB": -0.0}, "top_over_its_two_ends_eV": {"r²SCAN": [0.45, 0.65]}, "top_over_the_lowest_form_eV": {"r²SCAN": 1.3}}, {"hop": 2, "between_forms": ["one that isn't listed", "D"], "atoms_that_move_A": [["Cu", 2.43]], "Cu_at_the_top": {"height_A": -3.04, "neighbours_A": {"Cu": [2.32, 2.34, 2.39, 2.44, 2.64, 2.78, 2.86], "Ti": [2.84]}, "next_atom_beyond_those_A": 3.19, "Voronoi_volume_A3": 14.9, "Bader_charge_e": 0.02, "moment_muB": -0.0}, "top_over_the_lowest_form_eV": {"r²SCAN": 1.3}}, {"hop": 3, "between_forms": ["F", "G"], "atoms_that_move_A": [["Cu", 2.25]], "Cu_at_the_top": {"height_A": -1.16, "neighbours_A": {"Si": [2.29], "Cu": [2.32, 2.36, 2.37, 2.74], "Ti": [2.59]}, "next_atom_beyond_those_A": 3.07, "Voronoi_volume_A3": 15.4, "Bader_charge_e": -0.24, "moment_muB": 0.0}, "top_over_its_two_ends_eV": {"r²SCAN": [0.48, 0.44]}, "top_over_the_lowest_form_eV": {"r²SCAN": 1.33}}, {"hop": 4, "between_forms": ["E", "G"], "atoms_that_move_A": [["Cu", 2.34]], "Cu_at_the_top": {"height_A": -0.92, "neighbours_A": {"Cu": [2.32, 2.34, 2.46, 2.9], "Si": [2.47, 2.61], "Ti": [2.69], "C": [2.76]}, "next_atom_beyond_those_A": 3.18, "Voronoi_volume_A3": 15.5, "Bader_charge_e": -0.01, "moment_muB": -0.0}, "top_over_its_two_ends_eV": {"r²SCAN": [0.59, 0.5]}, "top_over_the_lowest_form_eV": {"r²SCAN": 1.39}}], "lowest_route_along_[-101]": {"highest_hop": 4, "migration_barrier_eV": {"r²SCAN": 1.39, "PBEsol": 1.36, "RPBE": 1.21}}, "lowest_route_along_[1-21]": {"highest_hop": 4, "migration_barrier_eV": {"r²SCAN": 1.39, "PBEsol": 1.36, "RPBE": 1.21}}}, {"defect": "Ti as an interstitial, or on a site beside an interstitial Cu atom", "not_calculated": "The learned potential put this defect's forms, and any routes that it found, over 1 eV above another's."}], "result": {"in the perfect crystal": {"carried_in_r²SCAN_by": "Ti in place of Cu, with one Cu vacancy", "activation_energy_eV": {"r²SCAN": 1.87, "PBEsol": 1.97, "RPBE": 1.62}}, "along [-101]": {"carried_in_r²SCAN_by": "Ti in place of Cu, with one Cu vacancy", "activation_energy_eV": {"r²SCAN": 2.27, "PBEsol": 2.37, "RPBE": 2.04}}, "along [1-21]": {"carried_in_r²SCAN_by": "Ti in place of Cu, with one Cu vacancy", "activation_energy_eV": {"r²SCAN": 2.27, "PBEsol": 2.37, "RPBE": 2.04}}, "segregation_energy_eV_negative_if_bound": {"r²SCAN": -0.95, "PBEsol": -0.9, "RPBE": -0.88}, "easiest_top_over_the_lowest_state_in_the_perfect_crystal_eV": {"r²SCAN": 1.32, "PBEsol": 1.47, "RPBE": 1.15}, "easiest_direction_less_the_perfect_crystal_eV": {"r²SCAN": 0.4, "PBEsol": 0.4, "RPBE": 0.42}, "agreement": "The methods agree on the sign. In r²SCAN, PBEsol and RPBE the activation energy is higher along the interface. They span 0.02 eV, or 5% of the largest.", "with_the_segregation_energy_counted": {"about": "That difference plus the segregation energy is the change in the activation energy of the flux of Ti, while it's dilute and in equilibrium with the perfect crystal. A strongly bound one soon fills its sites, and then gains less.", "easiest_direction_less_the_perfect_crystal_eV": {"r²SCAN": -0.55, "PBEsol": -0.5, "RPBE": -0.46}, "agreement": "The methods agree on the sign. In r²SCAN, PBEsol and RPBE that flux has a lower activation energy along the interface. They span 0.09 eV, or 16% of the largest."}, "log10_rates": {"about": "The common logarithm of (kT/h) exp(−E/kT), per second, with that activation energy as E. The prefactor is assumed, and entropies and correlation are left out, so it may be off by a few powers of ten.", "at_100_C": {"easiest direction": {"r²SCAN": -17.8, "PBEsol": -19.1, "RPBE": -14.7, "spread": 4.4}, "perfect crystal": {"r²SCAN": -12.4, "PBEsol": -13.7, "RPBE": -9.0, "spread": 4.7}}, "at_400_C": {"easiest direction": {"r²SCAN": -3.8, "PBEsol": -4.6, "RPBE": -2.1, "spread": 2.5}, "perfect crystal": {"r²SCAN": -0.9, "PBEsol": -1.6, "RPBE": 1.0, "spread": 2.6}}}}, "structures": {"of": "Ti in place of Cu, with one Cu vacancy, at the interface, relaxed in r²SCAN", "cell_A": [[8.8487, 2.1895, 0.0], [-6.3205, 6.5684, 0.0], [0.0, 0.0, 24.6907]], "interface_at_z_A": 12.35, "symbols": "Si Si Si Si Si Si Si Si Si C C C C C C C C C Cu Cu Cu Cu Cu Cu Cu Cu Cu Cu Cu Cu Cu Si Si Si Si Si Si Si Si Si C C C C C C C C C Si Si Si Si Si Si Si Si Si C C C C C C C C C Si Si Si Si Si Si Si Si Si C C C C C C C C C Cu Cu Cu Cu Cu Cu Cu Cu Cu Cu Cu Cu Cu Cu Cu Cu Cu Cu Cu Cu Cu Cu Cu Cu Cu Cu Cu Cu Cu Cu Cu Cu Cu Cu Cu Cu Cu Cu Cu Cu Cu Cu Cu Cu Cu Cu Cu Cu Cu Cu Cu Cu Cu Cu Cu Cu Cu Cu Cu Cu Cu Cu Cu Cu Cu Cu Cu Cu Cu Cu Cu Cu Cu Cu Cu Cu Ti", "lowest_form_A": [[-2.1, 2.19, 21.06], [-6.31, 6.56, 21.04], [0.85, 2.91, 21.06], [-4.21, 4.38, 21.06], [-3.35, 7.3, 21.06], [3.8, 3.65, 21.06], [-1.25, 5.11, 21.08], [5.92, 1.46, 21.06], [1.69, 5.83, 21.06], [-0.83, 3.4, 21.69], [1.28, 1.2, 21.67], [2.11, 4.13, 21.62], [-2.94, 5.59, 21.69], [4.23, 1.94, 21.62], [5.06, 4.87, 21.62], [0.01, 6.33, 21.69], [7.19, 2.69, 21.67], [2.94, 7.06, 21.67], [5.03, 4.46, 23.58], [3.69, 6.58, 23.55], [-6.31, 6.56, 23.5], [-1.25, 2.24, 23.5], [-2.57, 4.43, 23.49], [-3.74, 6.54, 23.5], [1.32, 2.08, 23.55], [-0.01, 4.31, 23.49], [-1.18, 6.58, 23.49], [3.9, 2.17, 23.58], [2.48, 4.3, 23.58], [1.23, 6.54, 23.5], [6.4, 2.28, 23.55], [2.88, 0.68, 13.44], [-1.27, 5.06, 13.41], [-0.39, 8.02, 13.43], [0.84, 2.92, 13.46], [1.67, 5.83, 13.44], [-6.35, 6.56, 13.46], [3.76, 3.72, 13.47], [-4.21, 4.38, 13.46], [6.74, 4.36, 13.47], [4.18, 1.95, 13.97], [-0.03, 6.31, 14.07], [7.15, 2.66, 14.14], [2.08, 4.15, 14.14], [2.94, 7.04, 14.11], [1.24, 1.2, 14.12], [5.06, 4.87, 14.13], [-2.95, 5.58, 14.11], [-0.85, 3.38, 14.13], [-2.95, 5.58, 16.0], [-0.85, 3.39, 16.02], [-0.01, 6.32, 15.98], [1.25, 1.21, 16.0], [2.1, 4.14, 16.02], [2.94, 7.05, 16.0], [4.2, 1.94, 15.96], [5.05, 4.87, 16.02], [7.16, 2.67, 16.01], [-1.69, 6.82, 16.6], [0.41, 4.62, 16.64], [1.26, 7.53, 16.62], [2.52, 2.42, 16.61], [3.37, 5.35, 16.64], [-4.64, 6.07, 16.63], [5.46, 3.15, 16.61], [-2.53, 3.89, 16.65], [-0.43, 1.69, 16.64], [-2.53, 3.89, 18.54], [-0.42, 1.7, 18.53], [0.42, 4.62, 18.53], [-4.63, 6.08, 18.52], [2.53, 2.42, 18.52], [3.37, 5.35, 18.53], [-1.68, 6.81, 18.52], [5.47, 3.16, 18.52], [1.26, 7.53, 18.52], [-1.26, 5.11, 19.16], [0.84, 2.91, 19.15], [1.68, 5.84, 19.15], [-3.37, 7.29, 19.14], [3.79, 3.64, 19.14], [-4.22, 4.38, 19.16], [-0.41, 8.02, 19.15], [-2.1, 2.18, 19.15], [-6.32, 6.56, 19.14], [6.34, 3.67, 0.91], [5.07, 5.87, 0.91], [-5.02, 5.86, 0.9], [0.01, 1.46, 0.91], [-1.26, 3.66, 0.88], [-2.48, 5.86, 0.88], [2.58, 1.47, 0.91], [1.28, 3.63, 0.91], [0.04, 5.82, 0.88], [5.12, 1.46, 0.91], [3.82, 3.65, 0.92], [2.55, 5.82, 0.91], [1.31, 8.02, 0.9], [7.64, 2.93, 2.98], [-2.48, 2.94, 2.97], [-3.73, 5.13, 2.96], [1.32, 0.74, 2.97], [0.04, 2.93, 2.97], [-1.21, 5.12, 2.96], [-2.46, 7.31, 2.97], [2.58, 2.93, 2.98], [1.32, 5.11, 2.98], [0.07, 7.3, 2.97], [5.12, 2.93, 2.98], [3.85, 5.12, 2.98], [2.58, 7.31, 2.97], [-2.45, 4.4, 5.03], [-3.7, 6.59, 5.03], [1.34, 2.2, 5.03], [0.08, 4.4, 5.05], [-1.17, 6.59, 5.04], [3.88, 2.21, 5.03], [2.61, 4.39, 5.04], [1.35, 6.58, 5.05], [6.4, 2.21, 5.04], [5.13, 4.4, 5.04], [3.87, 6.59, 5.03], [-6.24, 6.59, 5.03], [-1.19, 2.22, 5.04], [-1.17, 3.68, 7.12], [-2.41, 5.86, 7.09], [2.64, 1.49, 7.08], [1.37, 3.66, 7.11], [0.11, 5.86, 7.14], [5.17, 1.48, 7.12], [3.9, 3.66, 7.11], [2.64, 5.84, 7.1], [1.37, 8.05, 7.1], [6.42, 3.68, 7.1], [5.15, 5.86, 7.1], [-4.95, 5.86, 7.07], [0.1, 1.49, 7.09], [0.11, 2.96, 9.17], [-1.13, 5.16, 9.21], [-2.39, 7.31, 9.16], [2.69, 2.92, 9.21], [1.4, 5.11, 9.18], [0.12, 7.33, 9.22], [5.2, 2.94, 9.22], [3.93, 5.11, 9.18], [2.66, 7.31, 9.12], [7.71, 2.96, 9.13], [-2.42, 2.97, 9.18], [-3.66, 5.15, 9.14], [1.39, 0.77, 9.12], [1.35, 2.26, 11.22], [0.13, 4.45, 11.3], [2.7, 4.38, 11.32], [1.47, 6.56, 11.19], [6.57, 2.2, 11.27], [5.24, 4.43, 11.36], [4.0, 6.59, 11.18], [-6.17, 6.6, 11.13], [-1.16, 2.25, 11.23], [-2.33, 4.54, 11.27], [-3.7, 6.61, 11.17], [4.09, 2.04, 11.46]], "top_of_the_easiest_route_A": [[-2.1, 2.19, 21.06], [-6.31, 6.56, 21.04], [0.85, 2.91, 21.06], [-4.21, 4.38, 21.06], [-3.35, 7.3, 21.06], [3.8, 3.65, 21.06], [-1.25, 5.11, 21.08], [5.92, 1.46, 21.06], [1.69, 5.83, 21.06], [-0.83, 3.4, 21.69], [1.28, 1.2, 21.67], [2.11, 4.13, 21.62], [-2.94, 5.59, 21.69], [4.23, 1.94, 21.62], [5.06, 4.87, 21.62], [0.01, 6.33, 21.69], [7.19, 2.69, 21.67], [2.94, 7.06, 21.67], [5.03, 4.46, 23.58], [3.69, 6.58, 23.55], [-6.31, 6.56, 23.5], [-1.25, 2.24, 23.5], [-2.57, 4.43, 23.49], [-3.74, 6.54, 23.5], [1.32, 2.08, 23.55], [-0.01, 4.31, 23.49], [-1.18, 6.58, 23.49], [3.9, 2.17, 23.58], [2.48, 4.3, 23.58], [1.23, 6.54, 23.5], [6.4, 2.28, 23.55], [2.92, 0.73, 13.49], [-1.3, 5.14, 13.42], [-0.42, 8.01, 13.45], [0.85, 2.95, 13.48], [1.67, 5.86, 13.42], [-6.33, 6.59, 13.44], [3.82, 3.65, 13.47], [-4.21, 4.39, 13.44], [6.75, 4.39, 13.42], [4.21, 1.94, 14.11], [-0.01, 6.32, 14.11], [7.15, 2.68, 14.1], [2.14, 4.16, 14.09], [2.95, 7.07, 14.09], [1.25, 1.24, 14.12], [5.07, 4.88, 14.11], [-2.97, 5.6, 14.13], [-0.84, 3.44, 14.08], [-2.96, 5.6, 16.02], [-0.84, 3.42, 15.99], [-0.0, 6.33, 16.0], [1.26, 1.23, 16.01], [2.12, 4.15, 16.0], [2.95, 7.06, 15.99], [4.21, 1.95, 16.02], [5.06, 4.87, 16.01], [7.16, 2.68, 15.99], [-1.68, 6.81, 16.64], [0.43, 4.63, 16.63], [1.26, 7.55, 16.62], [2.53, 2.44, 16.63], [3.38, 5.37, 16.63], [-4.64, 6.09, 16.63], [5.48, 3.17, 16.63], [-2.52, 3.9, 16.63], [-0.43, 1.71, 16.62], [-2.52, 3.9, 18.53], [-0.42, 1.71, 18.52], [0.43, 4.62, 18.53], [-4.63, 6.08, 18.52], [2.53, 2.44, 18.53], [3.37, 5.36, 18.53], [-1.68, 6.81, 18.54], [5.48, 3.16, 18.53], [1.27, 7.54, 18.52], [-1.26, 5.11, 19.17], [0.84, 2.91, 19.15], [1.69, 5.84, 19.15], [-3.37, 7.3, 19.15], [3.8, 3.65, 19.14], [-4.21, 4.39, 19.15], [-0.41, 8.03, 19.15], [-2.1, 2.19, 19.15], [-6.32, 6.57, 19.14], [6.33, 3.65, 0.91], [5.06, 5.85, 0.9], [-5.03, 5.84, 0.91], [0.01, 1.44, 0.91], [-1.26, 3.64, 0.88], [-2.49, 5.84, 0.88], [2.57, 1.44, 0.91], [1.27, 3.6, 0.91], [0.03, 5.8, 0.88], [5.11, 1.44, 0.9], [3.82, 3.63, 0.92], [2.54, 5.8, 0.91], [1.3, 8.0, 0.9], [7.62, 2.89, 2.97], [-2.49, 2.9, 2.97], [-3.74, 5.09, 2.96], [1.31, 0.7, 2.98], [0.03, 2.88, 2.97], [-1.22, 5.08, 2.95], [-2.47, 7.27, 2.96], [2.57, 2.88, 2.98], [1.3, 5.07, 2.97], [0.05, 7.26, 2.96], [5.1, 2.89, 2.98], [3.83, 5.08, 2.98], [2.57, 7.27, 2.96], [-2.46, 4.34, 5.04], [-3.72, 6.52, 5.03], [1.33, 2.14, 5.05], [0.06, 4.32, 5.04], [-1.2, 6.52, 5.03], [3.85, 2.14, 5.04], [2.58, 4.32, 5.03], [1.32, 6.51, 5.02], [6.38, 2.14, 5.02], [5.11, 4.34, 5.02], [3.85, 6.53, 5.02], [-6.26, 6.53, 5.03], [-1.21, 2.14, 5.04], [-1.18, 3.58, 7.14], [-2.44, 5.78, 7.1], [2.62, 1.4, 7.13], [1.34, 3.57, 7.14], [0.07, 5.77, 7.09], [5.13, 1.41, 7.09], [3.86, 3.58, 7.12], [2.6, 5.77, 7.06], [1.34, 7.97, 7.06], [6.39, 3.59, 7.08], [5.13, 5.78, 7.08], [-4.97, 5.78, 7.07], [0.08, 1.41, 7.11], [0.07, 2.83, 9.27], [-1.15, 4.99, 9.21], [-2.36, 7.2, 9.2], [1.32, 5.05, 9.13], [0.1, 7.22, 9.12], [5.16, 2.86, 9.17], [3.86, 5.07, 9.14], [2.62, 7.21, 9.09], [7.67, 2.84, 9.11], [-2.49, 2.84, 9.17], [-3.68, 5.05, 9.14], [1.36, 0.61, 9.14], [1.24, 1.86, 11.39], [1.44, 4.19, 11.42], [-1.11, 6.32, 11.28], [3.9, 2.04, 11.54], [1.39, 6.49, 11.15], [6.34, 2.0, 11.19], [5.01, 4.23, 11.29], [3.91, 6.49, 11.17], [-6.3, 6.42, 11.12], [-1.3, 2.02, 11.2], [-2.44, 4.24, 11.29], [-3.65, 6.46, 11.21], [2.63, 2.85, 9.43]]}, "run_times": ["search for forms and paths on the learned potential PET-MAD, 17 runs (107 to 163 atoms): 2 to 3,021 s each on 8 vCPUs (AMD EPYC, Intel Xeon).", "search for forms and paths on the learned potential PET-MAD, 2 runs (162 to 164 atoms): 2,062 to 7,338 s each on 16 vCPUs (AMD EPYC, Intel Xeon).", "force constants on the learned potential PET-MAD, from which DFT's optimiser starts, 18 runs (162 to 163 atoms): 47 to 215 s each on 8 vCPUs (AMD EPYC, Intel Xeon).", "r²SCAN relaxations of forms, paths and saddles in the DFT code, 23 runs (162 to 163 atoms): 13 to 172 s each on one H100.", "r²SCAN single point, with a search for lower electronic states, in the DFT code, 18 runs (107 to 163 atoms): 27 to 51 s each on one H100.", "PBEsol stresses of the perfect crystal, for its lattice, in the DFT code (1 atoms): 4 s on 16 vCPUs (AMD EPYC).", "PBEsol single point, with a search for lower electronic states, in the DFT code, 9 runs (107 to 163 atoms): 21 to 34 s each on one H100.", "RPBE stresses of the perfect crystal, for its lattice, in the DFT code (1 atoms): 5 s on 16 vCPUs (AMD EPYC).", "RPBE single point, with a search for lower electronic states, in the DFT code, 9 runs (107 to 163 atoms): 22 to 39 s each on one H100.", "r²SCAN single point, with a search for lower electronic states, in the DFT code (163 atoms): 45 s on one H200.", "PBEsol single point, with a search for lower electronic states, in the DFT code (163 atoms): 28 s on one H200.", "RPBE single point, with a search for lower electronic states, in the DFT code (163 atoms): 33 s on one H200.", "r²SCAN relaxations of forms, paths and saddles in the DFT code, 12 runs (107 to 108 atoms): 187 to 1,778 s each on 8 vCPUs (AMD EPYC, AMD EPYC 9755).", "r²SCAN single point, with a search for lower electronic states, in the DFT code, 2 runs (108 atoms): 371 to 647 s each on 16 vCPUs (AMD EPYC, Intel Xeon 6975P-C).", "PBEsol single point, with a search for lower electronic states, in the DFT code (108 atoms): 364 s on 8 vCPUs (AMD EPYC).", "RPBE single point, with a search for lower electronic states, in the DFT code (108 atoms): 389 s on 8 vCPUs (AMD EPYC)."]}